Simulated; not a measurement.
{"material": "Fm-3m GeTe(100) on P-4m2 Ga₂AsP(100) [zincblende (110)]", "family": "junctions of semiconductors and insulators", "design": {"substrate": "Ga2AsP", "film": "GeTe Fm-3m", "fit": 1}, "method": "One abrupt interface between two stoichiometric slabs in vacuum, at 0 K, with the film strained to the substrate. Indices are on the axes of each space group's standard setting. Each crystal was relaxed beforehand in r²SCAN+rVV10 in VASP. The learned potential PET-MAD ranked its faces and endings, and with D3 chose the arrangement, and but for magnetic metals and some other magnets set the film's thinning and inner displacements and each slab's far face, which DFT holds as they are. r²SCAN+rVV10 in our DFT code (PAW, 480 eV, dipole correction) relaxed up to 6 Å on each side of the interface, and the same atoms of each slab alone, for up to three pairs of endings. The values are those of the pair with the highest work of separation less the cost of its two cuts, which is the potential's less what the bare slabs gain in DFT. Band edges are those of the unstrained bulk crystals in HSE06, plus any spin–orbit shift from r²SCAN in VASP, lined up by the atoms' potentials in each slab's middle, and followed to the interface along any field there.", "check_against_measurements": {"summary": "The valence offsets were compared with published measurements on 103 pairs, whatever face was measured, and the conduction offsets on 40, many of them derived from measured gaps. They were 0.91 and 0.93 eV off (root mean square). Half of the valence offsets were within 0.38 eV, but 19 missed by over 1 eV, and the worst by 3.9 eV. Sorted afterwards, those with a face that is said to be made neutral by a partly filled plane, or with a warning of a field, did no better than predicting no change, and those with a gap of over 6 eV were about 1.2 eV off. The work and the dipole are unchecked. About a fifth of the library was added after this comparison: most of its magnets, ordered alloys and semimetals, every crystal of over 24 atoms, and those with Pr, Nd or a noble gas.", "properties": {"valence offset": {"bar": "missed, with a mean error in a change of 0.92 eV, against a bar of 0.35 and 1.76 for predicting no change", "least_change_taken_as_resolved": "0.95 eV"}, "conduction offset": {"bar": "missed, with a mean error in a change of 0.70 eV, against a bar of 0.35 and 1.42 for predicting no change", "least_change_taken_as_resolved": "0.95 eV"}}}, "known_limit": "Our DFT code often warns that a k-mesh, which is shifted off Γ, lacks the crystal's symmetry. For 107 bulk crystals with that warning, the HSE06 gaps were within 0.1 eV of VASP's. Its effect on the slabs is untested.", "warnings": ["Spin–orbit coupling may close or invert GeTe's gap, which these edges don't allow for, so they may be out by a few tenths of an eV.", "Under this face, Ga₂AsP's ordered cell has planes with unlike shares of As and P, where a random alloy's are alike. So its bare levels and the values belong to this ordering and ending, and needn't be the alloy's.", "Ga₂AsP is a small ordered cell, which stands for a crystal whose mixed atoms are usually disordered. Its gap and band edges may differ from a random one's by a few tenths of an eV.", "Nothing tests how far the two crystals would react in time, or whether this interface could be grown. Other faces, endings or oxygen contents can give very different values."], "caution": "Some of these results are doubtful; see the notes after them.", "substrate": {"formula": "Ga2AsP", "space_group": "P-4m2", "lattice_lengths_A": [3.912, 3.912, 5.561], "face": "(100)", "cells_in_the_ending": 1, "outer_planes_before_relaxing": "GaP, GaAs at 2.0 Å", "on_the_relaxed_bare_face": "each element's outermost atom lies at a depth of 0.0 Å for P, 0.5 Å for Ga and 2.1 Å for As", "hse06_gap_eV": 1.76, "r2scan_rvv10_gap_without_spin_orbit_coupling_eV": 1.45, "spin_orbit_coupling_included": true, "bare_ionisation_energy_eV": 5.4, "bare_electron_affinity_eV": 3.64}, "film": {"formula": "GeTe", "space_group": "Fm-3m", "lattice_lengths_A": [5.945, 5.945, 5.945], "face": "(100)", "cells_in_the_ending": 1, "outer_planes_before_relaxing": "GeTe, GeTe at 3.0 Å", "on_the_relaxed_bare_face": "each element's outermost atom lies at a depth of 0.0 Å for Te and 0.2 Å for Ge", "note": "The lattice lengths are the unstrained crystal's, and the bare levels the strained film's.", "hse06_gap_eV": 0.28, "r2scan_rvv10_gap_without_spin_orbit_coupling_eV": 0.12, "spin_orbit_coupling_included": true, "bare_ionisation_energy_eV": 4.37, "bare_electron_affinity_eV": 4.09}, "fit": "6 cells of GeTe(100) on 5 of Ga₂AsP(100), with [01-3] along [02-1], in 108.8 Å² and 216 atoms; the film is strained by +4.0% and −1.4% in the plane and +0.1% along its normal", "values": {"valence_offset_eV": 0.56, "conduction_offset_eV": -0.92, "work_of_separation_J_per_m2": 0.61, "shortest_distance_across_A": 2.43, "interface_dipole_eV": -0.47, "alignment": "straddling (type I), with the lower conduction edge in GeTe and the higher valence edge in GeTe"}, "standard_errors": {}, "definitions": {"valence_offset_eV": "The film's valence edge less the substrate's.", "conduction_offset_eV": "The film's conduction edge less the substrate's.", "work_of_separation_J_per_m2": "The energy to part the interface into two relaxed slabs, with the film still strained.", "shortest_distance_across_A": "The shortest distance between an atom of the substrate and one of the film.", "interface_dipole_eV": "How far joining raises the film's levels against the substrate's, from where a common vacuum level puts them."}, "search": ["the learned potential PET-MAD, with D3's dispersion, relaxed 32 placings of 2 pairs of endings, and has a work of separation of 0.59 J/m² for this one", "Ga₂AsP ends, before relaxing and in one cell of its face, in GaP, GaAs at 2.0 Å", "GeTe ends, before relaxing and in one cell of its face, in GeTe, GeTe at 3.0 Å", "Ga₂AsP's indices are on its ordered cell's axes, and its (100) is the (110) face of its parent zincblende"], "other_endings": ["in the same DFT with Ga₂AsP ending in GaAs, GaP at 2.0 Å, which ranks 0.18 J/m² behind: valence offset +0.78 eV, conduction offset −0.70 eV, dipole −0.23 eV and work of separation 0.43 J/m², with a bare ionisation energy of 5.38 eV for Ga₂AsP and Ge–Ga nearest across (its joined cell's furthest atom, of Ge, moved 1.21 Å; less sure, for next to no gap in the joined cell and a rearranged joined cell)"], "bonding": "shortest distance across 2.43 Å (Ge–P, the film's atom first); contacts within 1.17 times their covalent radii and 0.7 Å of both atoms' shortest: Ge–P 3.7 per nm² at 2.43–2.45 Å, Ge–Ga 1.8 per nm² at 2.47–2.56 Å, Te–P 0.9 per nm² at 2.56 Å, Te–Ga 2.8 per nm² at 2.69–2.88 Å", "structure": {"cell_A": [[-7.824, 5.561, 0.0], [-3.912, -11.122, 0.0], [0.0, 0.0, 60.48]], "symbols": "Ga As Ga P Ga As Ga P Ga As Ga P Ga As Ga P Ga As Ga P Ga As Ga P Ga As Ga P Ga As Ga P Ga As Ga P Ga As Ga P Ga As Ga P Ga As Ga P Ga As Ga P Ga As Ga P Ga As Ga P Ga As Ga P Ga As Ga P Ga As Ga P Ga As Ga P Ga As Ga P Ga As Ga P Ga As Ga P Ga As Ga P Ga As Ga P Ga As Ga P Ga As Ga P Ga As Ga P Ga As Ga P Ga As Ga P Ga As Ga P Ge Te Ge Te Ge Te Ge Te Ge Te Ge Te Ge Te Ge Te Ge Te Ge Te Ge Te Ge Te Ge Te Ge Te Ge Te Ge Te Ge Te Ge Te Ge Te Ge Te Ge Te Ge Te Ge Te Ge Te Ge Te Ge Te Ge Te Ge Te Ge Te Ge Te Ge Te Ge Te Ge Te Ge Te Ge Te Ge Te Ge Te Ge Te Ge Te Ge Te Ge Te Ge Te Ge Te Ge Te Ge Te Ge Te Ge Te Ge Te", "substrate_atoms": 120, "positions_from_the_learned_potential_A": [[-5.87, -1.01, 8.18], [-7.82, -5.39, 7.45], [-7.82, -4.13, 9.57], [-5.86, -2.78, 9.72], [-5.86, -1.41, 11.67], [-7.82, -5.52, 11.61], [-7.82, -4.12, 13.59], [-5.87, -2.78, 13.59], [-5.87, -1.44, 15.55], [-7.82, -5.56, 15.55], [-7.82, -4.12, 17.51], [-5.87, -2.78, 17.51], [-5.87, -1.44, 19.46], [-7.82, -5.56, 19.46], [-7.82, -4.12, 21.42], [-5.87, -2.78, 21.42], [-5.87, -1.44, 23.38], [-7.82, -5.56, 23.38], [-7.81, -4.12, 25.31], [-5.86, -2.8, 25.33], [-5.92, -1.45, 27.28], [-7.8, -5.66, 27.19], [-7.79, -4.27, 29.12], [-5.94, -2.86, 29.18], [-9.78, -6.57, 8.18], [-7.82, 0.17, 7.45], [-7.82, 1.43, 9.57], [-5.86, 2.78, 9.72], [-5.86, 4.15, 11.67], [-7.82, 0.04, 11.61], [-7.82, 1.44, 13.59], [-5.87, 2.78, 13.59], [-5.87, 4.12, 15.55], [-7.82, 0.0, 15.55], [-7.82, 1.44, 17.51], [-5.87, 2.78, 17.51], [-5.87, 4.12, 19.46], [-7.82, 0.0, 19.46], [-7.82, 1.44, 21.42], [-5.87, 2.78, 21.42], [-5.87, 4.12, 23.38], [-7.82, 0.0, 23.38], [-7.83, 1.43, 25.33], [-5.89, 2.77, 25.31], [-5.9, 4.15, 27.23], [-7.81, 0.05, 27.33], [-7.87, 1.51, 29.3], [-5.91, 2.84, 29.17], [-1.96, -1.01, 8.18], [-3.91, -5.39, 7.45], [-3.91, -4.13, 9.57], [-1.95, -2.78, 9.72], [-1.95, -1.41, 11.67], [-3.91, -5.52, 11.61], [-3.91, -4.12, 13.59], [-1.96, -2.78, 13.59], [-1.96, -1.44, 15.55], [-3.91, -5.56, 15.55], [-3.91, -4.12, 17.51], [-1.96, -2.78, 17.51], [-1.96, -1.44, 19.46], [-3.91, -5.56, 19.46], [-3.91, -4.12, 21.42], [-1.96, -2.78, 21.42], [-1.96, -1.44, 23.38], [-3.91, -5.56, 23.38], [-3.92, -4.17, 25.4], [-1.96, -2.8, 25.3], [-1.92, -1.37, 27.17], [-3.92, -5.64, 27.4], [-3.89, -4.03, 29.26], [-1.97, -2.7, 29.05], [-5.87, -6.57, 8.18], [-3.91, 0.17, 7.45], [-3.91, 1.43, 9.57], [-5.86, -8.34, 9.72], [-5.86, -6.97, 11.67], [-3.91, 0.04, 11.61], [-3.91, 1.44, 13.59], [-5.87, -8.34, 13.59], [-5.87, -7.0, 15.55], [-3.91, 0.0, 15.55], [-3.91, 1.44, 17.51], [-5.87, -8.34, 17.51], [-5.87, -7.0, 19.46], [-3.91, 0.0, 19.46], [-3.91, 1.44, 21.42], [-5.87, -8.34, 21.42], [-5.87, -7.0, 23.38], [-3.91, 0.0, 23.38], [-3.94, 1.44, 25.33], [-5.87, -8.38, 25.28], [-5.87, -7.11, 27.25], [-3.94, -0.05, 27.27], [-4.08, 1.37, 29.21], [-5.96, -8.44, 29.18], [-9.78, -1.01, 8.18], [-3.91, -10.95, 7.45], [-3.91, -9.69, 9.57], [-9.78, -2.78, 9.72], [-9.78, -1.41, 11.67], [-3.91, -11.08, 11.61], [-3.91, -9.68, 13.59], [-9.78, -2.78, 13.59], [-9.78, -1.44, 15.55], [0.0, 0.0, 15.55], [-3.91, -9.68, 17.51], [-9.78, -2.78, 17.51], [-9.78, -1.44, 19.46], [0.0, 0.0, 19.46], [-3.91, -9.68, 21.42], [-9.78, -2.78, 21.42], [-9.78, -1.44, 23.38], [0.0, 0.0, 23.38], [-3.89, -9.68, 25.34], [-9.77, -2.78, 25.33], [-9.73, -1.4, 27.26], [-3.89, -11.06, 27.34], [-3.92, -9.74, 29.43], [-9.69, -2.85, 29.14], [-7.26, 4.07, 52.87], [-4.67, 3.08, 53.03], [-8.3, -8.0, 50.2], [-7.58, 4.01, 50.1], [-7.44, 4.03, 47.04], [-4.51, 3.1, 47.04], [-4.51, 3.1, 44.07], [-7.44, 4.03, 44.07], [-7.44, 4.03, 41.09], [-4.51, 3.1, 41.09], [-4.51, 3.1, 38.12], [-7.44, 4.03, 38.12], [-7.73, 3.98, 35.21], [-4.48, 3.15, 35.18], [-5.31, 3.29, 31.49], [-7.79, 4.0, 32.32], [-9.22, -1.49, 52.87], [-6.63, -2.48, 53.03], [-6.34, -2.44, 50.2], [-9.54, -1.55, 50.1], [-9.4, -1.53, 47.04], [-6.46, -2.46, 47.04], [-6.46, -2.46, 44.07], [-9.4, -1.53, 44.07], [-9.4, -1.53, 41.09], [-6.46, -2.46, 41.09], [-6.46, -2.46, 38.12], [-9.4, -1.53, 38.12], [-9.7, -1.59, 35.27], [-6.4, -2.43, 35.15], [-6.17, -2.42, 31.56], [-9.13, -1.77, 31.38], [-3.35, -3.34, 52.87], [-8.58, 1.22, 53.03], [-8.3, 1.27, 50.2], [-3.67, -3.4, 50.1], [-3.53, -3.39, 47.04], [-8.42, 1.25, 47.04], [-8.42, 1.25, 44.07], [-3.53, -3.39, 44.07], [-3.53, -3.39, 41.09], [-8.42, 1.25, 41.09], [-8.42, 1.25, 38.12], [-3.53, -3.39, 38.12], [-3.82, -3.41, 35.18], [-8.35, 1.25, 35.25], [-7.97, 0.62, 31.6], [-3.43, -3.97, 31.95], [-5.31, 0.36, 52.87], [-2.72, -0.63, 53.03], [-2.43, -0.59, 50.2], [-5.63, 0.3, 50.1], [-5.48, 0.32, 47.04], [-2.55, -0.6, 47.04], [-2.55, -0.6, 44.07], [-5.48, 0.32, 44.07], [-5.48, 0.32, 41.09], [-2.55, -0.6, 41.09], [-2.55, -0.6, 38.12], [-5.48, 0.32, 38.12], [-5.74, 0.29, 35.27], [-2.49, -0.6, 35.22], [-2.47, -1.58, 31.13], [-5.17, 0.12, 31.56], [-5.31, -8.91, 52.87], [-10.54, -4.34, 53.03], [-10.25, -4.29, 50.2], [-5.63, -8.97, 50.1], [-5.48, -8.95, 47.04], [-10.37, -4.31, 47.04], [-10.37, -4.31, 44.07], [-5.48, -8.95, 44.07], [-5.48, -8.95, 41.09], [-10.37, -4.31, 41.09], [-10.37, -4.31, 38.12], [-5.48, -8.95, 38.12], [-5.79, -8.9, 35.15], [-10.35, -4.33, 35.25], [-11.22, -4.5, 31.88], [-5.89, -9.2, 32.43], [-7.26, -5.2, 52.87], [-4.67, -6.19, 53.03], [-4.38, -6.15, 50.2], [-7.58, -5.26, 50.1], [-7.44, -5.24, 47.04], [-4.51, -6.17, 47.04], [-4.51, -6.17, 44.07], [-7.44, -5.24, 44.07], [-7.44, -5.24, 41.09], [-4.51, -6.17, 41.09], [-4.51, -6.17, 38.12], [-7.44, -5.24, 38.12], [-7.74, -5.26, 35.27], [-4.46, -6.21, 35.2], [-5.39, -6.96, 31.01], [-7.72, -5.51, 31.48]], "relaxed_positions_A": [[-5.87, -1.01, 8.18], [-7.82, -5.39, 7.45], [-7.82, -4.13, 9.57], [-5.86, -2.78, 9.72], [-5.86, -1.41, 11.67], [-7.82, -5.52, 11.61], [-7.82, -4.12, 13.59], [-5.87, -2.78, 13.59], [-5.87, -1.44, 15.55], [-7.82, -5.56, 15.55], [-7.82, -4.12, 17.51], [-5.87, -2.78, 17.51], [-5.87, -1.44, 19.46], [-7.82, -5.56, 19.46], [-7.82, -4.12, 21.42], [-5.87, -2.78, 21.42], [-5.87, -1.44, 23.38], [-7.82, -5.56, 23.38], [-7.82, -4.12, 25.32], [-5.87, -2.78, 25.34], [-5.92, -1.42, 27.28], [-7.81, -5.65, 27.2], [-7.81, -4.25, 29.12], [-5.95, -2.84, 29.18], [-9.78, -6.57, 8.18], [-7.82, 0.17, 7.45], [-7.82, 1.43, 9.57], [-5.86, 2.78, 9.72], [-5.86, 4.15, 11.67], [-7.82, 0.04, 11.61], [-7.82, 1.44, 13.59], [-5.87, 2.78, 13.59], [-5.87, 4.12, 15.55], [-7.82, 0.0, 15.55], [-7.82, 1.44, 17.51], [-5.87, 2.78, 17.51], [-5.87, 4.12, 19.46], [-7.82, 0.0, 19.46], [-7.82, 1.44, 21.42], [-5.87, 2.78, 21.42], [-5.87, 4.12, 23.38], [-7.82, 0.0, 23.38], [-7.84, 1.43, 25.34], [-5.89, 2.78, 25.31], [-5.9, 4.14, 27.24], [-7.82, 0.08, 27.36], [-7.88, 1.51, 29.38], [-5.91, 2.86, 29.19], [-1.96, -1.01, 8.18], [-3.91, -5.39, 7.45], [-3.91, -4.13, 9.57], [-1.95, -2.78, 9.72], [-1.95, -1.41, 11.67], [-3.91, -5.52, 11.61], [-3.91, -4.12, 13.59], [-1.96, -2.78, 13.59], [-1.96, -1.44, 15.55], [-3.91, -5.56, 15.55], [-3.91, -4.12, 17.51], [-1.96, -2.78, 17.51], [-1.96, -1.44, 19.46], [-3.91, -5.56, 19.46], [-3.91, -4.12, 21.42], [-1.96, -2.78, 21.42], [-1.96, -1.44, 23.38], [-3.91, -5.56, 23.38], [-3.93, -4.15, 25.39], [-1.97, -2.79, 25.31], [-1.94, -1.38, 27.2], [-3.93, -5.63, 27.4], [-3.92, -4.01, 29.23], [-2.0, -2.69, 29.1], [-5.87, -6.57, 8.18], [-3.91, 0.17, 7.45], [-3.91, 1.43, 9.57], [-5.86, -8.34, 9.72], [-5.86, -6.97, 11.67], [-3.91, 0.04, 11.61], [-3.91, 1.44, 13.59], [-5.87, -8.34, 13.59], [-5.87, -7.0, 15.55], [-3.91, 0.0, 15.55], [-3.91, 1.44, 17.51], [-5.87, -8.34, 17.51], [-5.87, -7.0, 19.46], [-3.91, 0.0, 19.46], [-3.91, 1.44, 21.42], [-5.87, -8.34, 21.42], [-5.87, -7.0, 23.38], [-3.91, 0.0, 23.38], [-3.94, 1.44, 25.33], [-5.87, -8.38, 25.29], [-5.87, -7.11, 27.25], [-3.94, -0.03, 27.27], [-4.09, 1.39, 29.22], [-5.96, -8.43, 29.2], [-9.78, -1.01, 8.18], [-3.91, -10.95, 7.45], [-3.91, -9.69, 9.57], [-9.78, -2.78, 9.72], [-9.78, -1.41, 11.67], [-3.91, -11.08, 11.61], [-3.91, -9.68, 13.59], [-9.78, -2.78, 13.59], [-9.78, -1.44, 15.55], [0.0, 0.0, 15.55], [-3.91, -9.68, 17.51], [-9.78, -2.78, 17.51], [-9.78, -1.44, 19.46], [0.0, 0.0, 19.46], [-3.91, -9.68, 21.42], [-9.78, -2.78, 21.42], [-9.78, -1.44, 23.38], [0.0, 0.0, 23.38], [-3.9, -9.68, 25.34], [-9.77, -2.77, 25.33], [-9.73, -1.4, 27.27], [-3.9, -11.07, 27.34], [-3.92, -9.72, 29.4], [-9.71, -2.85, 29.14], [-7.22, 4.08, 52.83], [-4.63, 3.09, 52.99], [-8.25, -7.99, 50.16], [-7.54, 4.02, 50.06], [-7.39, 4.04, 47.0], [-4.46, 3.11, 47.0], [-4.46, 3.11, 44.02], [-7.39, 4.04, 44.02], [-7.39, 4.04, 41.05], [-4.46, 3.11, 41.05], [-4.46, 3.11, 38.07], [-7.39, 4.04, 38.07], [-7.76, 4.01, 35.12], [-4.48, 3.12, 35.14], [-5.19, 3.29, 31.49], [-7.72, 3.98, 32.29], [-9.17, -1.48, 52.83], [-6.58, -2.47, 52.99], [-6.29, -2.43, 50.16], [-9.49, -1.54, 50.06], [-9.35, -1.52, 47.0], [-6.42, -2.45, 47.0], [-6.42, -2.45, 44.02], [-9.35, -1.52, 44.02], [-9.35, -1.52, 41.05], [-6.42, -2.45, 41.05], [-6.42, -2.45, 38.07], [-9.35, -1.52, 38.07], [-9.67, -1.56, 35.23], [-6.4, -2.46, 35.08], [-6.17, -2.45, 31.58], [-9.16, -1.75, 31.38], [-3.31, -3.33, 52.83], [-8.54, 1.23, 52.99], [-8.25, 1.28, 50.16], [-3.63, -3.39, 50.06], [-3.48, -3.38, 47.0], [-8.37, 1.26, 47.0], [-8.37, 1.26, 44.02], [-3.48, -3.38, 44.02], [-3.48, -3.38, 41.05], [-8.37, 1.26, 41.05], [-8.37, 1.26, 38.07], [-3.48, -3.38, 38.07], [-3.81, -3.44, 35.03], [-8.35, 1.27, 35.2], [-7.93, 0.63, 31.68], [-3.46, -3.91, 32.01], [-5.26, 0.37, 52.83], [-2.67, -0.62, 52.99], [-2.38, -0.58, 50.16], [-5.58, 0.31, 50.06], [-5.44, 0.33, 47.0], [-2.5, -0.59, 47.0], [-2.5, -0.59, 44.02], [-5.44, 0.33, 44.02], [-5.44, 0.33, 41.05], [-2.5, -0.59, 41.05], [-2.5, -0.59, 38.07], [-5.44, 0.33, 38.07], [-5.72, 0.34, 35.22], [-2.54, -0.64, 35.16], [-2.49, -1.52, 31.19], [-5.15, 0.12, 31.58], [-5.26, -8.9, 52.83], [-10.49, -4.33, 52.99], [-10.21, -4.28, 50.16], [-5.58, -8.96, 50.06], [-5.44, -8.94, 47.0], [-10.33, -4.3, 47.0], [-10.33, -4.3, 44.02], [-5.44, -8.94, 44.02], [-5.44, -8.94, 41.05], [-10.33, -4.3, 41.05], [-10.33, -4.3, 38.07], [-5.44, -8.94, 38.07], [-5.8, -8.94, 35.1], [-10.31, -4.3, 35.16], [-11.18, -4.54, 31.87], [-5.83, -9.2, 32.4], [-7.22, -5.19, 52.83], [-4.63, -6.18, 52.99], [-4.34, -6.14, 50.16], [-7.54, -5.25, 50.06], [-7.39, -5.23, 47.0], [-4.46, -6.16, 47.0], [-4.46, -6.16, 44.02], [-7.39, -5.23, 44.02], [-7.39, -5.23, 41.05], [-4.46, -6.16, 41.05], [-4.46, -6.16, 38.07], [-7.39, -5.23, 38.07], [-7.69, -5.21, 35.23], [-4.46, -6.23, 35.15], [-5.32, -6.92, 31.0], [-7.66, -5.47, 31.52]], "largest_force_eV_per_A": 0.024}, "notes_on_the_results": {"warnings": ["The joined cell has next to no gap in r²SCAN, so the offsets depend on how the states there are filled.", "The joined cell has rearranged, moving an atom of Ge in GeTe by 1.6 Å, and another search could end elsewhere."]}, "run_times": ["structure search with the learned potential PET-MAD and D3 (216 atoms): 408 s on 16 vCPUs (AMD EPYC).", "r²SCAN+rVV10 potentials and edges of a bulk crystal in our DFT code, 2 runs (2 to 4 atoms): 3 to 7 s each on 16 vCPUs (AMD EPYC, Intel Xeon).", "HSE06 band edges of a bulk crystal in our DFT code, 2 runs (2 to 4 atoms): 5 to 6 s each on 16 vCPUs (AMD EPYC).", "r²SCAN+rVV10 relaxation of a slab in our DFT code, 5 runs (96 to 216 atoms): 144 to 1,388 s each on 16 vCPUs (Intel Xeon).", "r²SCAN+rVV10 single point of a slab in our DFT code, 5 runs (96 to 216 atoms): 116 to 504 s each on 16 vCPUs (Intel Xeon)."]}